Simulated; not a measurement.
{"formula": "RaMgGe", "space_group": "P4/nmm", "property": "Bader charges", "method": {"name": "r²SCAN, with Bader's analysis of the density", "program": "our DFT code", "known_error": "In our tests on over 100 crystals, our DFT code's and VASP's mean charges of an element differed by 0.01 e in the median, and by about 0.3 e at most, in perchlorates, where our DFT code's match a calculation with all the electrons."}, "notes": ["A Bader charge is not an oxidation state: in a salt it's usually smaller, and in an alloy it also counts how the atoms share the space.", "Our own script averages the atoms' charges, and gives any maximum of the density on a bond between two like atoms of a non-metal or metalloid to those atoms.", "Electrons between the atoms, as in an electride, count as an atom's unless the density has a maximum there.", "The values leave out spin–orbit coupling.", "The remaining notes are on the crystal's structure and ground state.", "Nearly all the compounds of Ra from which the hull is built are copies of like elements' compounds, so a missing competing phase is likelier than usual."], "values": {"mean_charges_e": {"Ra": 1.14, "Mg": 1.46, "Ge": -2.6}, "mean_basin_volumes_Å3": {"Ra": 36.0, "Mg": 8.0, "Ge": 47.5}}, "structure": {"origin_choice": 2, "cell": {"a": 4.734, "c": 8.166}, "sites": [["Ra", "2c", 0.25, 0.25, 0.3374], ["Mg", "2a", 0.75, 0.25, 0], ["Ge", "2c", 0.25, 0.25, 0.8036]], "relaxed_in": "r²SCAN", "starting_structure": "a guess, made by putting other elements into another crystal's structure, with its cell estimated from like compounds, by learned potentials and a fit to DFT's volumes"}, "ground_state": {"method": "r²SCAN", "program": "our DFT code", "energy_above_hull_meV_per_atom": 0, "magnetic_order": "none"}, "run_times": {"this_property": ["Our DFT code, r²SCAN single point with Bader charges (6 atoms, 486 k-points): 28 s on 4 vCPUs (Intel Xeon)."]}}